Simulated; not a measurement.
{"formula": "Sr3LaSb3", "space_group": "Cc", "property": "Bader charges", "method": {"name": "r²SCAN+rVV10, with Bader's analysis of the density", "program": "our DFT code", "known_error": "In our tests on over 100 crystals, our DFT code's and VASP's mean charges of an element differed by 0.01 e in the median, and by about 0.3 e at most, in perchlorates, where our DFT code's match a calculation with all the electrons."}, "notes": ["A Bader charge is not an oxidation state: in a salt it's usually smaller, and in an alloy it also counts how the atoms share the space.", "Our own script averages the atoms' charges, and gives any maximum of the density on a bond between two like atoms of a non-metal or metalloid to those atoms.", "The values leave out spin–orbit coupling.", "The remaining notes are on the crystal's structure and ground state.", "Without spin–orbit coupling, a narrow gap in r²SCAN+rVV10 of a compound of Sb, Te, Hg or Tl can be too wide as well as too narrow.", "With spin–orbit coupling a gap in r²SCAN+rVV10 is usually too narrow, so it needn't be nearer the real one than the gap without."], "structure": {"cell": {"a": 9.898, "b": 13.92, "c": 8.588, "beta": 125.17}, "sites": [["Sr", "4a", 0, 0.0012, 0], ["Sr", "4a", 0.1034, 0.2484, 0.2178], ["Sr", "4a", 0.3127, 0.1803, 0.8502], ["La", "4a", 0.0679, 0.4281, 0.8566], ["Sb", "4a", 0.2404, 0.3809, 0.6058], ["Sb", "4a", 0.3189, 0.0602, 0.4861], ["Sb", "4a", 0.428, 0.3103, 0.2265]], "relaxed_in": "r²SCAN+rVV10", "starting_structure": "a guess, made by putting other elements into another crystal's structure, and relaxing or resizing it with learned potentials"}, "values": {"mean_charges_e": {"Sr": 1.37, "La": 1.55, "Sb": -1.89}, "mean_basin_volumes_Å3": {"Sr": 21.2, "La": 25.7, "Sb": 50.8}}, "ground_state": {"method": "r²SCAN+rVV10", "program": "our DFT code", "energy_above_hull_meV_per_atom": 0, "magnetic_order": "none"}, "run_times": {"this_property": ["Our DFT code, r²SCAN+rVV10 single point with Bader charges (14 atoms, 90 k-points): 26 s on 16 vCPUs (AMD EPYC)."]}}